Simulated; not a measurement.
{"series": "Adsorption of the compounds SiX4 on α-cristobalite SiO₂(101) with 4.9 F per nm², beyond DFT", "what_changes": "the ligands", "about": "These values are gathered from the members' own records, and the series may have further members that aren't given here. A pair of members is compared in the methods that have both. The methods disagree on it if two put it in opposite orders, each by more than any stated margin, and it's otherwise too close to tell if one is within that margin. Signs are counted likewise. A percentage is null where the mean size is within the margin. Agreement between methods doesn't show that they're right.", "quantities": [{"quantity": "adsorption energy, in eV", "methods_and_checks": ["Plane-wave PAW DFT, with one adsorbate in a periodic slab's cell. A learned potential proposed the poses, r²SCAN+rVV10 relaxed the best, and the other functionals took its lowest structure, which they relaxed again on metals and left as it was elsewhere, so another form may be lower in them. Each value is for the lowest structure found in which the adsorbate stays whole, counted from the clean slab and the free adsorbate, and is negative for binding. A member that reacted in every start, or in effect in its lowest structure, is missing. Reactions weren't searched for and no barrier was calculated, so a member with no remark on a lower product may be only metastable too. Members can also differ in their cell, as each one's coverage shows, and unlike surfaces in their slab's thickness and in how fully they're ended. The methods beyond DFT are single points on r²SCAN+rVV10's structures. The RPA takes the whole slab and PBEsol's orbitals, and rSE adds renormalised single excitations. A CCSD(T)-corrected value is RPA+rSE's on the slab, or failing that r²SCAN+rVV10's, plus CCSD(T)'s difference from it on a capped cluster."], "members": [{"member": "SiH4", "note": "0.6 per nm²; no bond to the surface; in r²SCAN+rVV10 its class is unchecked against measurements; in CCSD(T) its class is unchecked against measurements", "CCSD(T)-corrected": -0.16, "RPA+rSE": -0.18, "RPA": -0.12, "r²SCAN+rVV10": -0.2, "rev-vdW-DF2": -0.18, "RPBE-D3": -0.19, "HSE06-D3": -0.24, "ωB97M-V": -0.22}, {"member": "SiCl4", "note": "0.6 per nm²; no bond to the surface; in r²SCAN+rVV10 its class is unchecked against measurements; in CCSD(T) its class is unchecked against measurements", "CCSD(T)-corrected": -0.31, "RPA+rSE": -0.33, "RPA": -0.26, "r²SCAN+rVV10": -0.37, "rev-vdW-DF2": -0.3, "RPBE-D3": -0.33, "HSE06-D3": -0.43, "ωB97M-V": -0.39}], "agreement": {"margin": 0.05, "all methods": {"on_each_member's_sign": {"agree": 2, "disagree": 0}, "on_each_pair's_order": {"agree": 1, "disagree": 0}}, "RPA+rSE against CCSD(T)-corrected": {"on_each_member's_sign": {"agree": 2, "disagree": 0}, "on_each_pair's_order": {"agree": 1, "disagree": 0}, "mean_difference": -0.02, "mean_absolute_difference_as_percent_of_the_mean_size": 8.5, "mean_absolute_difference_in_changes_between_members_as_percent_of_their_mean_size": 0.0}, "RPA against CCSD(T)-corrected": {"on_each_member's_sign": {"agree": 2, "disagree": 0}, "on_each_pair's_order": {"agree": 1, "disagree": 0}, "mean_difference": 0.045, "mean_absolute_difference_as_percent_of_the_mean_size": 19.1, "mean_absolute_difference_in_changes_between_members_as_percent_of_their_mean_size": 6.7}, "r²SCAN+rVV10 against CCSD(T)-corrected": {"on_each_member's_sign": {"agree": 2, "disagree": 0}, "on_each_pair's_order": {"agree": 1, "disagree": 0}, "mean_difference": -0.05, "mean_absolute_difference_as_percent_of_the_mean_size": 21.3, "mean_absolute_difference_in_changes_between_members_as_percent_of_their_mean_size": 13.3}, "rev-vdW-DF2 against CCSD(T)-corrected": {"on_each_member's_sign": {"agree": 2, "disagree": 0}, "on_each_pair's_order": {"agree": 1, "disagree": 0}, "mean_difference": -0.005, "mean_absolute_difference_as_percent_of_the_mean_size": 6.4, "mean_absolute_difference_in_changes_between_members_as_percent_of_their_mean_size": 20.0}, "RPBE-D3 against CCSD(T)-corrected": {"on_each_member's_sign": {"agree": 2, "disagree": 0}, "on_each_pair's_order": {"agree": 1, "disagree": 0}, "mean_difference": -0.025, "mean_absolute_difference_as_percent_of_the_mean_size": 10.6, "mean_absolute_difference_in_changes_between_members_as_percent_of_their_mean_size": 6.7}, "HSE06-D3 against CCSD(T)-corrected": {"on_each_member's_sign": {"agree": 2, "disagree": 0}, "on_each_pair's_order": {"agree": 1, "disagree": 0}, "mean_difference": -0.1, "mean_absolute_difference_as_percent_of_the_mean_size": 42.6, "mean_absolute_difference_in_changes_between_members_as_percent_of_their_mean_size": 26.7}, "ωB97M-V against CCSD(T)-corrected": {"on_each_member's_sign": {"agree": 2, "disagree": 0}, "on_each_pair's_order": {"agree": 1, "disagree": 0}, "mean_difference": -0.07, "mean_absolute_difference_as_percent_of_the_mean_size": 29.8, "mean_absolute_difference_in_changes_between_members_as_percent_of_their_mean_size": 13.3}}}]}